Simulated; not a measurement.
{"material": "Pm-3m LaPb₃(100) on I4/mmm Ba₂HfS₄(001)", "family": "metals on semiconductors and insulators", "design": {"substrate": "Ba2HfS4", "film": "LaPb3", "fit": 1}, "method": "One abrupt interface between two stoichiometric slabs in vacuum, at 0 K, with the film strained to the substrate. Indices are on the axes of each space group's standard setting. Each crystal was relaxed beforehand in r²SCAN+rVV10 in VASP. The learned potential PET-MAD ranked its faces and endings, and with D3 chose the arrangement, and but for magnetic metals and some other magnets set the film's thinning and inner displacements and each slab's far face, which DFT holds as they are. r²SCAN+rVV10 in our DFT code (PAW, 480 eV, dipole correction) relaxed up to 6 Å on each side of the interface, and the same atoms of each slab alone, for up to three pairs of endings. The values are those of the pair with the highest work of separation less the cost of its two cuts, which is the potential's less what the bare slabs gain in DFT. Band edges are those of the unstrained bulk crystals in HSE06, plus any spin–orbit shift from r²SCAN in VASP, lined up by the atoms' potentials in each slab's middle, and followed to the interface along any field there.", "check_against_measurements": {"summary": "The barriers were compared with published measurements on 249 pairs, whatever face was measured and with a pair's two barriers related by its measured gap, and were 0.45 eV off for electrons and 0.53 for holes (root mean square), with the largest misses on wide gaps. Their differences between two substrates under one metal beat predicting none, though for electrons only narrowly without the gaps of over 5 eV, but those between two metals on one substrate didn't: they were 0.44 eV off against 0.38, though 70% of those measured at 0.2 eV or more had the right sign. The works were compared with those of 62 pairs, mostly from liquid drops on ceramics or glass and then raised by 28% (the median by which the solid metals' calculated surface energies exceed their liquids' measured surface tensions), and were 0.76 J/m² too high on average, most of all on nitrides, SiC and diamond, and their differences were worse than predicting none (1.04 against 0.54 J/m²). The dipole is unchecked. Where two metals' barriers were calculated to differ by 0.65 eV or more, the measured difference was typically a third of that, so a ranking of metals is the calculation's, and may not hold in real contacts. The 25 electron barriers that were calculated at 0.6 eV or less, with 1.5 eV or more for holes, were 0.5 eV too low on average. About a fifth of the library was added after this comparison: most of its magnets, ordered alloys and semimetals, every crystal of over 24 atoms, and those with Pr, Nd or a noble gas. Eleven electron barriers with those metals, seven of them Cr's, were then 0.77 eV off, or 0.43 without Cr on BN, which was 2.2 eV too low. Three more were stopped unfinished.", "properties": {"electron barrier": {"bar": "missed, with an error in a change of substrate of 0.63 eV, against a bar of 0.40 and 1.31 for predicting no change", "least_change_taken_as_resolved": "0.65 eV"}, "hole barrier": {"bar": "missed, with an error in a change of substrate of 0.80 eV, against a bar of 0.40 and 1.71 for predicting no change", "least_change_taken_as_resolved": "0.8 eV"}}, "failed": {"a barrier's change between two metals on one substrate": "an error of 0.44 eV, against a bar of 0.40 and 0.38 for predicting no change", "work of separation": "an error in a change of 1.04 J/m², against a bar of 0.45 and 0.54 for predicting no change"}}, "known_limit": "Against measurements of liquid metals on crystals with a gap, this method's works of separation did worse than predicting no change. They are those of ideal, clean faces, and can be many times the measured ones, above all on diamond, SiC and nitrides. Our DFT code often warns that a k-mesh, which is shifted off Γ, lacks the crystal's symmetry. For 107 bulk crystals with that warning, the HSE06 gaps were within 0.1 eV of VASP's. Its effect on the slabs is untested.", "warnings": ["Nothing tests how far the two crystals would react in time, or whether this interface could be grown. Other faces, endings or oxygen contents can give very different values."], "caution": "Some of these results are doubtful; see the notes after them.", "substrate": {"formula": "Ba2HfS4", "space_group": "I4/mmm", "lattice_lengths_A": [4.922, 4.922, 15.737], "face": "(001)", "cells_in_the_ending": 1, "outer_planes_before_relaxing": "S, Ba at 0.3 Å, HfS₂ at 2.6 Å", "on_the_relaxed_bare_face": "each element's outermost atom lies at a depth of 0.0 Å for S, 0.4 Å for Ba and 2.5 Å for Hf", "hse06_gap_eV": 1.62, "r2scan_rvv10_gap_without_spin_orbit_coupling_eV": 1.15, "spin_orbit_coupling_included": true, "bare_ionisation_energy_eV": 4.91, "bare_electron_affinity_eV": 3.28}, "film": {"formula": "LaPb3", "space_group": "Pm-3m", "lattice_lengths_A": [4.921, 4.921, 4.921], "face": "(100)", "cells_in_the_ending": 1, "outer_planes_before_relaxing": "LaPb, Pb₂ at 2.5 Å", "on_the_relaxed_bare_face": "each element's outermost atom lies at a depth of 0.0 Å for Pb and 0.3 Å for La", "note": "The lattice lengths are the unstrained crystal's, and the bare levels the strained film's.", "bare_work_function_eV": 3.38}, "fit": "1 cell of LaPb₃(100) on 1 of Ba₂HfS₄(001), with [001] along [010], in 24.2 Å² and 33 atoms; the film is strained by +0.0% and +0.0% in the plane and +0.1% along its normal", "values": {"electron_barrier_eV": -0.68, "hole_barrier_eV": 2.3, "work_of_separation_J_per_m2": 1.11, "shortest_distance_across_A": 2.78, "interface_dipole_eV": 0.77}, "standard_errors": {"electron_barrier_eV": 0.68, "hole_barrier_eV": 0.68, "interface_dipole_eV": 0.68}, "definitions": {"electron_barrier_eV": "The substrate's conduction edge less the Fermi level.", "hole_barrier_eV": "The Fermi level less the substrate's valence edge.", "work_of_separation_J_per_m2": "The energy to part the interface into two relaxed slabs, with the film still strained.", "shortest_distance_across_A": "The shortest distance between an atom of the substrate and one of the film.", "interface_dipole_eV": "How far joining raises the film's levels against the substrate's, from where a common vacuum level puts them.", "standard_errors": "Rough allowances for tied endings, a field in a slab, charge in r²SCAN's bands or a semimetal's gap on the k-mesh. They aren't statistical, and leave out the method's own error."}, "search": ["the learned potential PET-MAD, with D3's dispersion, relaxed 32 placings of 2 pairs of endings, and has a work of separation of 1.20 J/m² for this one", "Ba₂HfS₄ ends, before relaxing and in one cell of its face, in S, Ba at 0.3 Å, HfS₂ at 2.6 Å", "LaPb₃ ends, before relaxing and in one cell of its face, in LaPb, Pb₂ at 2.5 Å"], "other_endings": ["in the same DFT with LaPb₃ ending in Pb₂, LaPb at 2.5 Å, which ranks 0.60 J/m² behind: electron barrier 0.02 eV, hole barrier 1.60 eV, dipole +0.87 eV and work of separation 0.50 J/m², with a bare work function of 4.17 eV for LaPb₃ and Pb–S nearest across (its joined cell's furthest atom, of Pb, moved 0.19 Å; less sure, for charge in r²SCAN's own bands)"], "bonding": "shortest distance across 2.78 Å (La–S, the film's atom first); contacts within 1.17 times their covalent radii and 0.7 Å of both atoms' shortest: La–S 4.1 per nm² at 2.78 Å, Pb–Ba 4.1 per nm² at 3.50 Å", "structure": {"cell_A": [[4.922, 0.0, 0.0], [0.0, 4.922, 0.0], [0.0, 0.0, 50.4]], "symbols": "S Ba Hf S S Ba S S Ba Hf S S Ba S S Ba Hf S S Ba S Pb Pb La Pb Pb Pb La Pb Pb Pb La Pb", "substrate_atoms": 21, "positions_from_the_learned_potential_A": [[4.92, 4.92, 7.1], [2.46, 2.46, 7.52], [0.0, 4.92, 9.62], [2.46, 4.92, 9.66], [0.0, 2.46, 9.66], [2.46, 2.46, 11.89], [4.92, 4.92, 12.21], [2.46, 2.46, 14.97], [4.92, 4.92, 15.29], [2.46, 2.46, 17.52], [4.92, 2.46, 17.52], [2.46, 4.92, 17.52], [0.0, 0.0, 19.76], [2.46, 2.46, 20.08], [4.92, 4.92, 22.84], [2.46, 2.46, 23.15], [4.92, 4.92, 25.32], [2.46, 0.0, 25.42], [4.92, 2.46, 25.42], [2.46, 2.47, 27.5], [0.0, 4.91, 28.01], [2.44, 4.89, 43.3], [4.92, 2.44, 43.29], [4.91, 4.9, 40.54], [2.45, 2.44, 41.03], [2.45, 4.9, 38.2], [4.91, 2.44, 38.2], [4.91, 4.9, 35.74], [2.45, 2.44, 35.74], [2.46, 4.91, 33.26], [4.92, 2.45, 33.26], [4.92, 4.91, 30.78], [2.46, 2.44, 31.0]], "relaxed_positions_A": [[4.92, 4.92, 7.1], [2.46, 2.46, 7.52], [0.0, 4.92, 9.62], [2.46, 4.92, 9.66], [0.0, 2.46, 9.66], [2.46, 2.46, 11.89], [4.92, 4.92, 12.21], [2.46, 2.46, 14.97], [4.92, 4.92, 15.29], [2.46, 2.46, 17.52], [4.92, 2.46, 17.52], [2.46, 4.92, 17.52], [0.0, 0.0, 19.76], [2.46, 2.46, 20.08], [4.92, 4.92, 22.84], [2.46, 2.46, 23.15], [4.92, 4.92, 25.34], [2.46, 0.0, 25.41], [4.92, 2.46, 25.41], [2.46, 2.46, 27.5], [-0.0, 4.92, 28.0], [2.45, 4.9, 43.29], [4.92, 2.45, 43.28], [4.91, 4.91, 40.53], [2.46, 2.45, 41.02], [2.46, 4.91, 38.19], [4.92, 2.45, 38.19], [4.92, 4.91, 35.73], [2.46, 2.45, 35.73], [2.46, 4.91, 33.26], [4.92, 2.45, 33.26], [4.92, 4.91, 30.79], [2.46, 2.45, 31.0]], "largest_force_eV_per_A": 0.028}, "notes_on_the_results": {"warnings": ["The Fermi level has reached r²SCAN's own conduction band, whose carriers hold it back, so the barriers are less sure. The edges are read just behind the relaxed atoms.", "A negative barrier's size isn't reliable, since the edges were corrected after the charge had settled, and the k-mesh misses the band's extremum. It means that there is little or no barrier, and that the other is about the gap."]}, "run_times": ["structure search with the learned potential PET-MAD and D3 (33 atoms): 65 s on 16 vCPUs (AMD EPYC).", "r²SCAN+rVV10 potentials and edges of a bulk crystal in our DFT code (7 atoms): 10 s on 16 vCPUs (AMD EPYC).", "HSE06 band edges of a bulk crystal in our DFT code (7 atoms): 9 s on 16 vCPUs (AMD EPYC).", "r²SCAN+rVV10 relaxation of a slab in our DFT code, 5 runs (12 to 33 atoms): 31 to 85 s each on 16 vCPUs (AMD EPYC, Intel Xeon).", "r²SCAN+rVV10 single point of a slab in our DFT code, 5 runs (12 to 33 atoms): 18 to 83 s each on 16 vCPUs (AMD EPYC)."]}